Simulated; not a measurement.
{"series": "Adsorption of the compounds MMe3 on a free monolayer of h-BN", "what_changes": "the central atom M", "about": "These values are gathered from the members' own records, and the series may have further members that aren't given here. A pair of members is compared in the methods that have both. The methods disagree on it if two put it in opposite orders, each by more than any stated margin, and it's otherwise too close to tell if one is within that margin. Signs are counted likewise. A percentage is null where the mean size is within the margin. Agreement between methods doesn't show that they're right.", "quantities": [{"quantity": "adsorption energy, in eV", "methods_and_checks": ["Plane-wave PAW DFT, with one adsorbate in a periodic slab's cell. A learned potential proposed the poses, r²SCAN+rVV10 relaxed the best, and the other functionals took its lowest structure, which they relaxed again on metals and left as it was elsewhere, so another form may be lower in them. Each value is for the lowest structure found in which the adsorbate stays whole, counted from the clean slab and the free adsorbate, and is negative for binding. A member that reacted in every start, or in effect in its lowest structure, is missing. Reactions weren't searched for and no barrier was calculated, so a member with no remark on a lower product may be only metastable too. Members can also differ in their cell, as each one's coverage shows, and unlike surfaces in their slab's thickness and in how fully they're ended."], "members": [{"member": "AlMe3", "note": "0.7 per nm²; Al partly bonded to the surface's N at 2.47 Å; counted from the monomer, though its vapour can be largely dimers; its class is unchecked against measurements", "r²SCAN+rVV10": -0.59, "rev-vdW-DF2": -0.52, "RPBE-D3": -0.48, "HSE06-D3": -0.59, "ωB97M-V": -0.68}, {"member": "GaMe3", "note": "0.7 per nm²; no bond to the surface; its class is unchecked against measurements", "r²SCAN+rVV10": -0.53, "rev-vdW-DF2": -0.47, "RPBE-D3": -0.44, "HSE06-D3": -0.53, "ωB97M-V": -0.6}, {"member": "InMe3", "note": "0.7 per nm²; no bond to the surface; its class is unchecked against measurements", "r²SCAN+rVV10": -0.61, "rev-vdW-DF2": -0.52, "RPBE-D3": -0.48, "HSE06-D3": -0.61, "ωB97M-V": -0.68}], "agreement": {"margin": 0.05, "all methods": {"on_each_member's_sign": {"agree": 3, "disagree": 0}, "on_each_pair's_order": {"agree": 0, "disagree": 0, "too_close_to_tell": 3}}, "rev-vdW-DF2 against r²SCAN+rVV10": {"on_each_member's_sign": {"agree": 3, "disagree": 0}, "on_each_pair's_order": {"agree": 0, "disagree": 0, "too_close_to_tell": 3}, "mean_difference": 0.0733, "mean_absolute_difference_as_percent_of_the_mean_size": 12.7, "mean_absolute_difference_in_changes_between_members_as_percent_of_their_mean_size": 37.5}, "RPBE-D3 against r²SCAN+rVV10": {"on_each_member's_sign": {"agree": 3, "disagree": 0}, "on_each_pair's_order": {"agree": 0, "disagree": 0, "too_close_to_tell": 3}, "mean_difference": 0.11, "mean_absolute_difference_as_percent_of_the_mean_size": 19.1, "mean_absolute_difference_in_changes_between_members_as_percent_of_their_mean_size": 50.0}, "HSE06-D3 against r²SCAN+rVV10": {"on_each_member's_sign": {"agree": 3, "disagree": 0}, "on_each_pair's_order": {"agree": 2, "disagree": 0, "too_close_to_tell": 1}, "mean_difference": 0.0, "mean_absolute_difference_as_percent_of_the_mean_size": 0.0, "mean_absolute_difference_in_changes_between_members_as_percent_of_their_mean_size": 0.0}, "ωB97M-V against r²SCAN+rVV10": {"on_each_member's_sign": {"agree": 3, "disagree": 0}, "on_each_pair's_order": {"agree": 2, "disagree": 0, "too_close_to_tell": 1}, "mean_difference": -0.0767, "mean_absolute_difference_as_percent_of_the_mean_size": 13.3, "mean_absolute_difference_in_changes_between_members_as_percent_of_their_mean_size": 25.0}}}]}